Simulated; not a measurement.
{"material": "Im-3m Ta(110) on R-3 Zn₂SiO₄(21-31)", "family": "metals on semiconductors and insulators", "design": {"substrate": "Zn2SiO4", "film": "Ta", "fit": 1}, "method": "One abrupt interface between two stoichiometric slabs in vacuum, at 0 K, with the film strained to the substrate. Indices are on the axes of each space group's standard setting. Each crystal was relaxed beforehand in r²SCAN+rVV10 in VASP. The learned potential PET-MAD ranked its faces and endings, and with D3 chose the arrangement, and but for magnetic metals and some other magnets set the film's thinning and inner displacements and each slab's far face, which DFT holds as they are. r²SCAN+rVV10 in our DFT code (PAW, 480 eV, dipole correction) relaxed up to 6 Å on each side of the interface, and the same atoms of each slab alone, for up to three pairs of endings. The values are those of the pair with the highest work of separation less the cost of its two cuts, which is the potential's less what the bare slabs gain in DFT. Band edges are those of the unstrained bulk crystals in HSE06, plus any spin–orbit shift from r²SCAN in VASP, lined up by the atoms' potentials in each slab's middle, and followed to the interface along any field there.", "check_against_measurements": {"summary": "The barriers were compared with published measurements on 249 pairs, whatever face was measured and with a pair's two barriers related by its measured gap, and were 0.45 eV off for electrons and 0.53 for holes (root mean square), with the largest misses on wide gaps. Their differences between two substrates under one metal beat predicting none, though for electrons only narrowly without the gaps of over 5 eV, but those between two metals on one substrate didn't: they were 0.44 eV off against 0.38, though 70% of those measured at 0.2 eV or more had the right sign. The works were compared with those of 62 pairs, mostly from liquid drops on ceramics or glass and then raised by 28% (the median by which the solid metals' calculated surface energies exceed their liquids' measured surface tensions), and were 0.76 J/m² too high on average, most of all on nitrides, SiC and diamond, and their differences were worse than predicting none (1.04 against 0.54 J/m²). The dipole is unchecked. Where two metals' barriers were calculated to differ by 0.65 eV or more, the measured difference was typically a third of that, so a ranking of metals is the calculation's, and may not hold in real contacts. The 25 electron barriers that were calculated at 0.6 eV or less, with 1.5 eV or more for holes, were 0.5 eV too low on average. About a fifth of the library was added after this comparison: most of its magnets, ordered alloys and semimetals, every crystal of over 24 atoms, and those with Pr, Nd or a noble gas. Eleven electron barriers with those metals, seven of them Cr's, were then 0.77 eV off, or 0.43 without Cr on BN, which was 2.2 eV too low. Three more were stopped unfinished.", "properties": {"electron barrier": {"bar": "missed, with an error in a change of substrate of 0.63 eV, against a bar of 0.40 and 1.31 for predicting no change", "least_change_taken_as_resolved": "0.65 eV"}, "hole barrier": {"bar": "missed, with an error in a change of substrate of 0.80 eV, against a bar of 0.40 and 1.71 for predicting no change", "least_change_taken_as_resolved": "0.8 eV"}}, "failed": {"a barrier's change between two metals on one substrate": "an error of 0.44 eV, against a bar of 0.40 and 0.38 for predicting no change", "work of separation": "an error in a change of 1.04 J/m², against a bar of 0.45 and 0.54 for predicting no change"}}, "known_limit": "Against measurements of liquid metals on crystals with a gap, this method's works of separation did worse than predicting no change. They are those of ideal, clean faces, and can be many times the measured ones, above all on diamond, SiC and nitrides.", "warnings": ["Only those faces of Zn₂SiO₄ that have small cells were tried, so it may have one of lower energy.", "Nothing tests how far the two crystals would react in time, or whether this interface could be grown. Other faces, endings or oxygen contents can give very different values."], "caution": "Some of these results are doubtful; see the notes after them.", "substrate": {"formula": "Zn2SiO4", "space_group": "R-3", "lattice_lengths_A": [13.916, 13.916, 9.281], "face": "(21-31)", "cells_in_the_ending": 1, "outer_planes_before_relaxing": "Zn₂, Zn₂O₄ at 0.5 Å, ZnO₃ at 0.9 Å, ZnO at 1.1 Å (the cut goes through a plane of Zn₃, and leaves it partly filled, with Zn₂)", "on_the_relaxed_bare_face": "each element's outermost atom lies at a depth of 0.0 Å for O, 0.3 Å for Zn and 1.0 Å for Si", "hse06_gap_eV": 4.85, "r2scan_rvv10_gap_without_spin_orbit_coupling_eV": 3.43, "spin_orbit_coupling_included": true, "bare_ionisation_energy_eV": 8.25, "bare_electron_affinity_eV": 3.4}, "film": {"formula": "Ta", "space_group": "Im-3m", "lattice_lengths_A": [3.294, 3.294, 3.294], "face": "(110)", "cells_in_the_ending": 1, "outer_planes_before_relaxing": "Ta, Ta at 2.3 Å", "note": "The lattice lengths are the unstrained crystal's, and the bare levels the strained film's.", "bare_work_function_eV": 4.9}, "fit": "16 cells of Ta(110) on 1 of Zn₂SiO₄(21-31), with [1-1-5] along [1-10-1], in 126.9 Å² and 290 atoms; the film is strained by +2.8% and +0.6% in the plane and −1.7% along its normal", "values": {"electron_barrier_eV": 0.49, "hole_barrier_eV": 4.36, "work_of_separation_J_per_m2": 2.57, "shortest_distance_across_A": 1.98, "interface_dipole_eV": 1.01}, "standard_errors": {"electron_barrier_eV": 0.2, "hole_barrier_eV": 0.2, "interface_dipole_eV": 0.2}, "definitions": {"electron_barrier_eV": "The substrate's conduction edge less the Fermi level.", "hole_barrier_eV": "The Fermi level less the substrate's valence edge.", "work_of_separation_J_per_m2": "The energy to part the interface into two relaxed slabs, with the film still strained.", "shortest_distance_across_A": "The shortest distance between an atom of the substrate and one of the film.", "interface_dipole_eV": "How far joining raises the film's levels against the substrate's, from where a common vacuum level puts them.", "standard_errors": "Rough allowances for tied endings, a field in a slab, charge in r²SCAN's bands or a semimetal's gap on the k-mesh. They aren't statistical, and leave out the method's own error."}, "search": ["the learned potential PET-MAD, with D3's dispersion, relaxed 32 placings, and has a work of separation of 2.64 J/m² for this one", "Zn₂SiO₄ ends, before relaxing and in one cell of its face, in Zn₂, Zn₂O₄ at 0.5 Å, ZnO₃ at 0.9 Å, ZnO at 1.1 Å (the cut goes through a plane of Zn₃, and leaves it partly filled, with Zn₂)"], "other_endings": [], "bonding": "shortest distance across 1.98 Å (Ta–O, the film's atom first); contacts within 1.17 times their covalent radii and 0.7 Å of both atoms' shortest: Ta–O 10.2 per nm² at 1.98–2.44 Å, Ta–Zn 11.0 per nm² at 2.55–2.97 Å", "structure": {"cell_A": [[8.61, 0.0, 0.0], [0.698, 14.738, 0.0], [0.0, 0.0, 44.8]], "symbols": "Zn Zn O O O Zn O Zn O O O Zn O Zn Si Si O O O O Si Si O O O O Si Si Zn O Zn O O O Zn O Zn O O O Zn Zn Zn Zn O O O Zn O Zn O O O Zn O Zn Si Si O O O O Si Si O O O O Si Si Zn O Zn O O O Zn O Zn O O O Zn Zn Zn Zn O O O Zn O Zn O O O Zn O Zn Si Si O O O O Si Si O O O O Si Si Zn O Zn O O O Zn O Zn O O O Zn Zn Zn Zn O O O Zn O Zn O O O Zn O Zn Si Si O O O O Si Si O O O O Si Si Zn O Zn O O O Zn O Zn O O O Zn Zn Zn Zn O O O Zn O Zn O O O Zn O Zn Si Si O O O O Si Si O O O O Si Si Zn O Zn O O O Zn O Zn O O O Zn Zn Ta Ta Ta Ta Ta Ta Ta Ta Ta Ta Ta Ta Ta Ta Ta Ta Ta Ta Ta Ta Ta Ta Ta Ta Ta Ta Ta Ta Ta Ta Ta Ta Ta Ta Ta Ta Ta Ta Ta Ta Ta Ta Ta Ta Ta Ta Ta Ta Ta Ta Ta Ta Ta Ta Ta Ta Ta Ta Ta Ta Ta Ta Ta Ta Ta Ta Ta Ta Ta Ta Ta Ta Ta Ta Ta Ta Ta Ta Ta Ta", "substrate_atoms": 210, "positions_from_the_learned_potential_A": [[7.27, 10.04, 7.8], [0.17, 2.16, 7.57], [7.82, 0.3, 7.32], [1.21, 3.75, 7.52], [7.14, 8.38, 7.23], [6.03, 0.0, 7.74], [4.54, 7.96, 7.6], [2.92, 7.16, 7.93], [1.68, 13.05, 7.64], [5.34, 13.55, 7.78], [7.08, 3.22, 8.05], [7.74, 5.02, 8.25], [1.41, 8.21, 8.06], [2.54, 11.67, 8.44], [5.99, 7.81, 8.22], [0.97, 14.28, 8.36], [6.98, 11.64, 8.57], [1.17, 0.85, 8.73], [6.33, 6.25, 8.64], [3.18, 5.38, 8.66], [1.85, 4.43, 8.85], [5.53, 12.41, 8.88], [4.32, 11.29, 8.92], [1.19, 10.54, 9.31], [5.83, 1.23, 9.26], [0.62, 5.41, 9.34], [6.52, 2.67, 9.49], [1.4, 8.9, 9.5], [4.87, 5.45, 9.68], [6.03, 8.81, 9.59], [8.43, 11.81, 9.91], [8.85, 13.69, 9.75], [2.22, 3.35, 10.01], [5.39, 3.65, 10.14], [4.41, 9.73, 10.16], [2.85, 8.62, 10.24], [0.98, 1.91, 10.33], [8.89, 8.29, 10.52], [5.68, 13.02, 10.39], [7.79, 2.65, 10.52], [5.36, 0.14, 10.78], [8.83, 6.4, 10.93], [3.81, 2.96, 11.04], [7.22, 9.05, 11.13], [4.87, 6.45, 11.38], [7.71, 10.92, 11.48], [3.84, 1.08, 11.51], [3.16, 7.33, 11.65], [1.24, 0.62, 11.73], [9.06, 14.15, 11.68], [7.31, 5.6, 11.83], [1.81, 5.99, 11.96], [4.38, 10.48, 12.05], [5.05, 12.32, 12.08], [6.72, 0.33, 12.13], [7.66, 3.73, 12.15], [2.69, 0.44, 12.45], [6.09, 6.48, 12.47], [3.45, 3.97, 12.65], [6.65, 8.0, 12.67], [3.66, 13.58, 12.72], [9.2, 12.61, 12.91], [7.94, 11.57, 12.96], [2.07, 4.77, 13.0], [0.8, 3.73, 13.06], [6.35, 2.75, 13.24], [3.35, 8.34, 13.29], [6.56, 12.37, 13.31], [3.91, 9.85, 13.5], [6.62, 1.16, 13.52], [2.35, 12.62, 13.81], [2.55, 1.25, 13.86], [4.95, 4.0, 13.88], [5.65, 5.82, 13.9], [8.21, 10.37, 14.03], [2.72, 10.75, 14.17], [0.92, 2.22, 14.29], [8.05, 0.97, 14.3], [6.87, 9.0, 14.33], [5.45, 0.52, 14.45], [2.29, 5.44, 14.48], [5.16, 9.88, 14.55], [2.77, 7.29, 14.82], [6.18, 13.38, 14.92], [1.18, 10.06, 15.13], [3.9, 1.41, 15.23], [2.21, 13.56, 15.51], [4.38, 3.26, 15.58], [1.22, 8.18, 15.61], [9.1, 14.44, 15.72], [7.23, 7.73, 15.76], [5.75, 6.48, 15.76], [4.64, 12.69, 15.88], [7.77, 13.06, 16.02], [1.02, 2.88, 16.15], [1.72, 4.71, 16.17], [4.12, 7.45, 16.2], [5.02, 10.82, 16.24], [8.66, 7.54, 16.54], [3.45, 13.59, 16.56], [0.81, 11.07, 16.74], [3.32, 0.36, 16.76], [0.32, 5.95, 16.81], [5.87, 4.97, 17.0], [4.6, 3.93, 17.05], [8.04, 11.87, 17.09], [6.77, 10.83, 17.15], [3.71, 9.85, 17.33], [8.63, 0.7, 17.38], [3.22, 4.73, 17.4], [0.58, 2.22, 17.59], [3.98, 8.26, 17.61], [7.63, 4.98, 17.9], [8.52, 8.35, 17.95], [2.31, 11.1, 17.97], [3.01, 12.93, 17.99], [4.88, 2.74, 18.12], [8.0, 3.12, 18.26], [6.89, 9.32, 18.38], [5.41, 8.07, 18.39], [3.54, 1.36, 18.42], [2.81, 7.62, 18.54], [8.26, 12.55, 18.57], [1.82, 2.24, 18.64], [8.74, 14.39, 18.91], [2.85, 5.74, 19.01], [6.46, 2.43, 19.22], [1.26, 8.51, 19.32], [7.48, 5.93, 19.6], [1.74, 10.36, 19.67], [6.5, 0.54, 19.7], [5.77, 6.8, 19.81], [3.9, 0.1, 19.85], [3.11, 13.59, 19.85], [1.31, 5.05, 19.97], [4.43, 5.43, 20.11], [6.99, 9.98, 20.24], [7.69, 11.81, 20.26], [1.49, 14.56, 20.29], [1.68, 3.19, 20.33], [6.02, 14.64, 20.63], [8.73, 5.95, 20.65], [6.08, 3.44, 20.83], [0.68, 7.46, 20.85], [6.29, 13.05, 20.9], [3.23, 12.07, 21.09], [1.97, 11.04, 21.14], [4.7, 4.23, 21.18], [3.44, 3.2, 21.23], [0.38, 2.22, 21.42], [5.99, 7.81, 21.47], [0.59, 11.83, 21.49], [6.59, 9.29, 21.66], [0.68, 0.64, 21.69], [5.01, 12.02, 21.92], [5.18, 0.71, 22.04], [7.6, 3.48, 22.05], [8.33, 5.29, 22.09], [2.28, 9.88, 22.26], [5.44, 10.2, 22.42], [3.56, 1.68, 22.44], [2.11, 0.42, 22.47], [1.02, 8.4, 22.53], [8.15, 0.01, 22.68], [4.81, 4.97, 22.63], [7.9, 9.29, 22.61], [5.19, 6.83, 22.96], [9.05, 12.88, 23.13], [3.85, 9.62, 23.39], [6.57, 0.93, 23.34], [4.87, 12.92, 23.66], [6.92, 2.78, 23.74], [3.76, 7.77, 24.02], [3.27, 13.93, 23.89], [1.22, 7.3, 24.14], [8.4, 5.99, 23.92], [7.42, 12.27, 23.99], [1.89, 12.66, 24.53], [3.45, 2.36, 24.38], [4.16, 4.14, 24.2], [6.73, 6.99, 24.12], [7.86, 10.42, 24.1], [2.6, 7.13, 25.0], [6.16, 13.05, 24.65], [3.68, 10.61, 25.06], [6.51, 14.64, 24.8], [2.94, 5.5, 25.13], [8.47, 4.43, 25.1], [7.06, 3.59, 25.16], [2.26, 11.32, 25.41], [0.99, 10.32, 25.14], [6.76, 9.36, 25.38], [2.45, 0.19, 25.55], [5.74, 4.53, 25.32], [3.06, 1.66, 25.8], [6.64, 7.71, 25.54], [1.41, 4.62, 26.33], [2.44, 7.64, 26.59], [5.26, 10.34, 26.35], [5.89, 12.4, 26.12], [7.07, 2.48, 26.36], [1.98, 2.52, 26.72], [8.52, 9.77, 26.65], [7.89, 7.14, 26.4], [6.71, 0.3, 26.42], [5.24, 7.42, 26.33], [2.44, 11.74, 27.05], [4.3, 1.76, 26.89], [1.34, 14.36, 26.41], [4.49, 5.35, 26.58], [1.3, 1.42, 37.57], [8.32, 1.88, 35.4], [1.3, 1.42, 33.07], [8.34, 1.88, 30.79], [1.27, 1.5, 28.53], [0.36, 4.19, 37.57], [7.38, 4.65, 35.4], [0.36, 4.18, 33.07], [7.39, 4.66, 30.89], [0.29, 4.32, 28.76], [1.65, 8.79, 37.57], [8.67, 9.25, 35.4], [1.65, 8.79, 33.07], [8.68, 9.24, 30.77], [1.7, 8.67, 28.4], [0.71, 11.56, 37.57], [7.72, 12.01, 35.4], [0.71, 11.55, 33.07], [7.71, 12.01, 30.73], [0.78, 11.55, 28.5], [8.37, 14.32, 37.57], [6.08, 0.04, 35.4], [8.37, 14.31, 33.07], [6.09, 0.04, 30.81], [8.43, 14.25, 28.62], [6.73, 2.34, 37.57], [5.14, 2.8, 35.4], [6.73, 2.34, 33.07], [5.13, 2.8, 30.69], [6.91, 2.38, 28.34], [5.78, 5.11, 37.57], [4.19, 5.57, 35.4], [5.78, 5.1, 33.07], [4.16, 5.59, 30.77], [5.87, 5.06, 28.81], [8.02, 6.95, 37.57], [6.43, 7.41, 35.4], [8.02, 6.94, 33.07], [6.39, 7.44, 30.72], [8.03, 7.01, 28.35], [7.08, 9.71, 37.57], [5.48, 10.17, 35.4], [7.08, 9.71, 33.07], [5.43, 10.19, 30.8], [6.96, 9.76, 28.71], [6.13, 12.48, 37.57], [4.54, 12.94, 35.4], [6.13, 12.47, 33.07], [4.55, 12.95, 30.7], [6.14, 12.5, 28.16], [4.49, 0.5, 37.57], [2.9, 0.96, 35.4], [4.49, 0.5, 33.07], [2.91, 0.97, 30.71], [4.59, 0.49, 28.53], [3.54, 3.27, 37.57], [1.95, 3.72, 35.4], [3.54, 3.26, 33.07], [1.99, 3.71, 30.75], [3.51, 3.27, 28.38], [4.84, 7.87, 37.57], [3.24, 8.33, 35.4], [4.84, 7.87, 33.07], [3.23, 8.34, 30.71], [4.8, 7.9, 28.26], [3.89, 10.63, 37.57], [2.3, 11.09, 35.4], [3.89, 10.63, 33.07], [2.27, 11.09, 30.75], [3.8, 10.67, 28.57], [2.95, 13.4, 37.57], [1.35, 13.86, 35.4], [2.95, 13.39, 33.07], [1.41, 13.84, 30.78], [2.98, 13.48, 28.53], [2.6, 6.03, 37.57], [1.01, 6.49, 35.4], [2.6, 6.02, 33.07], [1.03, 6.5, 30.76], [2.59, 6.05, 28.47]], "relaxed_positions_A": [[7.27, 10.04, 7.8], [0.17, 2.16, 7.57], [7.82, 0.3, 7.32], [1.21, 3.75, 7.52], [7.14, 8.38, 7.23], [6.03, 0.0, 7.74], [4.54, 7.96, 7.6], [2.92, 7.16, 7.93], [1.68, 13.05, 7.64], [5.34, 13.55, 7.78], [7.08, 3.22, 8.05], [7.74, 5.02, 8.25], [1.41, 8.21, 8.06], [2.54, 11.67, 8.44], [5.99, 7.81, 8.22], [0.97, 14.28, 8.36], [6.98, 11.64, 8.57], [1.17, 0.85, 8.73], [6.33, 6.25, 8.64], [3.18, 5.38, 8.66], [1.85, 4.43, 8.85], [5.53, 12.41, 8.88], [4.32, 11.29, 8.92], [1.19, 10.54, 9.31], [5.83, 1.23, 9.26], [0.62, 5.41, 9.34], [6.52, 2.67, 9.49], [1.4, 8.9, 9.5], [4.87, 5.45, 9.68], [6.03, 8.81, 9.59], [8.43, 11.81, 9.91], [8.85, 13.69, 9.75], [2.22, 3.35, 10.01], [5.39, 3.65, 10.14], [4.41, 9.73, 10.16], [2.85, 8.62, 10.24], [0.98, 1.91, 10.33], [8.89, 8.29, 10.52], [5.68, 13.02, 10.39], [7.79, 2.65, 10.52], [5.36, 0.14, 10.78], [8.83, 6.4, 10.93], [3.81, 2.96, 11.04], [7.22, 9.05, 11.13], [4.87, 6.45, 11.38], [7.71, 10.92, 11.48], [3.84, 1.08, 11.51], [3.16, 7.33, 11.65], [1.24, 0.62, 11.73], [9.06, 14.15, 11.68], [7.31, 5.6, 11.83], [1.81, 5.99, 11.96], [4.38, 10.48, 12.05], [5.05, 12.32, 12.08], [6.72, 0.33, 12.13], [7.66, 3.73, 12.15], [2.69, 0.44, 12.45], [6.09, 6.48, 12.47], [3.45, 3.97, 12.65], [6.65, 8.0, 12.67], [3.66, 13.58, 12.72], [9.2, 12.61, 12.91], [7.94, 11.57, 12.96], [2.07, 4.77, 13.0], [0.8, 3.73, 13.06], [6.35, 2.75, 13.24], [3.35, 8.34, 13.29], [6.56, 12.37, 13.31], [3.91, 9.85, 13.5], [6.62, 1.16, 13.52], [2.35, 12.62, 13.81], [2.55, 1.25, 13.86], [4.95, 4.0, 13.88], [5.65, 5.82, 13.9], [8.21, 10.37, 14.03], [2.72, 10.75, 14.17], [0.92, 2.22, 14.29], [8.05, 0.97, 14.3], [6.87, 9.0, 14.33], [5.45, 0.52, 14.45], [2.29, 5.44, 14.48], [5.16, 9.88, 14.55], [2.77, 7.29, 14.82], [6.18, 13.38, 14.92], [1.18, 10.06, 15.13], [3.9, 1.41, 15.23], [2.21, 13.56, 15.51], [4.38, 3.26, 15.58], [1.22, 8.18, 15.61], [9.1, 14.44, 15.72], [7.23, 7.73, 15.76], [5.75, 6.48, 15.76], [4.64, 12.69, 15.88], [7.77, 13.06, 16.02], [1.02, 2.88, 16.15], [1.72, 4.71, 16.17], [4.12, 7.45, 16.2], [5.02, 10.82, 16.24], [8.66, 7.54, 16.54], [3.45, 13.59, 16.56], [0.81, 11.07, 16.74], [3.32, 0.36, 16.76], [0.32, 5.95, 16.81], [5.87, 4.97, 17.0], [4.6, 3.93, 17.05], [8.04, 11.87, 17.09], [6.77, 10.83, 17.15], [3.71, 9.85, 17.33], [8.63, 0.7, 17.38], [3.22, 4.73, 17.4], [0.58, 2.22, 17.59], [3.98, 8.26, 17.61], [7.63, 4.98, 17.9], [8.52, 8.35, 17.95], [2.31, 11.1, 17.97], [3.01, 12.93, 17.99], [4.88, 2.74, 18.12], [8.0, 3.12, 18.26], [6.89, 9.32, 18.38], [5.41, 8.07, 18.39], [3.54, 1.36, 18.42], [2.81, 7.62, 18.54], [8.26, 12.55, 18.57], [1.82, 2.24, 18.64], [8.74, 14.39, 18.91], [2.85, 5.74, 19.01], [6.46, 2.43, 19.22], [1.26, 8.51, 19.32], [7.48, 5.93, 19.6], [1.74, 10.36, 19.67], [6.5, 0.54, 19.7], [5.77, 6.8, 19.81], [3.9, 0.1, 19.85], [3.11, 13.59, 19.85], [1.31, 5.05, 19.97], [4.43, 5.43, 20.11], [6.99, 9.98, 20.24], [7.69, 11.81, 20.26], [1.49, 14.56, 20.29], [1.68, 3.19, 20.33], [6.02, 14.64, 20.63], [8.73, 5.95, 20.65], [6.08, 3.44, 20.83], [0.68, 7.46, 20.85], [6.29, 13.05, 20.9], [3.23, 12.07, 21.09], [1.97, 11.04, 21.14], [4.7, 4.23, 21.18], [3.44, 3.2, 21.23], [0.38, 2.22, 21.42], [5.99, 7.81, 21.47], [0.59, 11.83, 21.49], [6.58, 9.3, 21.67], [0.68, 0.64, 21.69], [5.01, 12.03, 21.94], [5.18, 0.73, 22.03], [7.6, 3.48, 22.08], [8.32, 5.29, 22.08], [2.29, 9.86, 22.23], [5.42, 10.2, 22.4], [3.56, 1.69, 22.5], [2.12, 0.41, 22.44], [1.0, 8.41, 22.55], [8.14, 0.01, 22.66], [4.83, 4.97, 22.63], [7.89, 9.32, 22.62], [5.19, 6.83, 22.99], [9.04, 12.88, 23.14], [3.84, 9.62, 23.41], [6.57, 0.92, 23.36], [4.86, 12.94, 23.66], [6.91, 2.77, 23.75], [3.77, 7.77, 24.04], [3.25, 13.93, 23.9], [1.22, 7.3, 24.12], [8.4, 5.99, 23.94], [7.38, 12.26, 23.92], [1.88, 12.65, 24.5], [3.44, 2.39, 24.4], [4.17, 4.15, 24.22], [6.73, 7.0, 24.12], [7.83, 10.43, 24.14], [2.6, 7.12, 25.0], [6.15, 13.06, 24.64], [3.67, 10.64, 25.04], [6.5, 14.64, 24.8], [2.93, 5.49, 25.08], [8.48, 4.41, 25.07], [7.07, 3.58, 25.17], [2.24, 11.32, 25.4], [1.0, 10.29, 25.1], [6.73, 9.37, 25.4], [2.39, 0.23, 25.5], [5.77, 4.54, 25.31], [3.05, 1.67, 25.82], [6.64, 7.71, 25.55], [1.41, 4.65, 26.34], [2.44, 7.58, 26.59], [5.2, 10.33, 26.37], [5.9, 12.4, 26.11], [7.1, 2.49, 26.37], [1.98, 2.51, 26.78], [8.57, 9.65, 26.62], [7.93, 7.2, 26.38], [6.71, 0.29, 26.44], [5.28, 7.38, 26.37], [2.39, 11.75, 27.03], [4.32, 1.72, 26.88], [1.32, 14.37, 26.42], [4.48, 5.33, 26.59], [1.3, 1.42, 37.55], [8.32, 1.88, 35.38], [1.3, 1.41, 33.05], [8.34, 1.86, 30.77], [1.32, 1.4, 28.56], [0.36, 4.18, 37.55], [7.38, 4.64, 35.38], [0.36, 4.18, 33.05], [7.39, 4.65, 30.89], [0.31, 4.31, 28.76], [1.65, 8.79, 37.55], [8.67, 9.25, 35.38], [1.65, 8.78, 33.05], [8.69, 9.24, 30.77], [1.73, 8.68, 28.43], [0.71, 11.55, 37.55], [7.72, 12.01, 35.38], [0.71, 11.54, 33.05], [7.73, 12.0, 30.74], [0.75, 11.54, 28.49], [8.37, 14.31, 37.55], [6.08, 0.03, 35.38], [8.37, 14.31, 33.05], [6.09, 0.02, 30.82], [8.44, 14.27, 28.64], [6.73, 2.34, 37.55], [5.14, 2.8, 35.38], [6.73, 2.33, 33.05], [5.13, 2.79, 30.71], [6.83, 2.41, 28.36], [5.78, 5.1, 37.55], [4.19, 5.56, 35.38], [5.78, 5.1, 33.05], [4.17, 5.58, 30.77], [5.87, 5.09, 28.8], [8.02, 6.94, 37.55], [6.43, 7.4, 35.38], [8.02, 6.94, 33.05], [6.4, 7.44, 30.73], [8.05, 7.0, 28.35], [7.08, 9.71, 37.55], [5.48, 10.17, 35.38], [7.08, 9.7, 33.05], [5.44, 10.18, 30.81], [6.98, 9.8, 28.7], [6.13, 12.47, 37.55], [4.54, 12.93, 35.38], [6.13, 12.47, 33.05], [4.56, 12.93, 30.7], [6.16, 12.5, 28.12], [4.49, 0.5, 37.55], [2.9, 0.96, 35.38], [4.49, 0.49, 33.05], [2.92, 0.94, 30.78], [4.58, 0.45, 28.55], [3.54, 3.26, 37.55], [1.95, 3.72, 35.38], [3.54, 3.25, 33.05], [1.99, 3.7, 30.76], [3.55, 3.27, 28.42], [4.84, 7.87, 37.55], [3.24, 8.32, 35.38], [4.84, 7.86, 33.05], [3.24, 8.35, 30.73], [4.81, 7.93, 28.29], [3.89, 10.63, 37.55], [2.3, 11.09, 35.38], [3.89, 10.62, 33.05], [2.26, 11.1, 30.79], [3.83, 10.66, 28.61], [2.95, 13.39, 37.55], [1.35, 13.85, 35.38], [2.95, 13.39, 33.05], [1.42, 13.84, 30.81], [2.98, 13.47, 28.5], [2.6, 6.02, 37.55], [1.01, 6.48, 35.38], [2.6, 6.02, 33.05], [1.03, 6.49, 30.75], [2.63, 6.02, 28.46]], "largest_force_eV_per_A": 0.065}, "notes_on_the_results": {"warnings": ["Zn₂SiO₄'s bare levels, and so the dipole, are those of its partly filled plane, and may be far from a real surface's. So may the line-up, where the crystals hardly bond.", "The Fermi level has reached r²SCAN's own conduction band, whose carriers hold it back, so the barriers are less sure. The edges are read just behind the relaxed atoms.", "The joined cell has rearranged, moving an atom of Zn in Zn₂SiO₄ by 1.7 Å, and another search could end elsewhere.", "The crystals have begun to react or mix, and the values include that. These atoms have lost at least half of their shortest bonds to their own crystal, and are bonded to the other: 1 Zn of Zn₂SiO₄ (from O to Ta).", "Alone, the slab of Zn₂SiO₄ has rearranged, moving an atom of Zn by 1.2 Å. Its bare levels are that slab's, and the work is measured against it."]}, "run_times": ["structure search with the learned potential PET-MAD and D3 (290 atoms): 1,087 s on 16 vCPUs (AMD EPYC).", "r²SCAN+rVV10 potentials and edges of a bulk crystal in our DFT code (42 atoms): 16 s on 16 vCPUs (Intel Xeon).", "HSE06 band edges of a bulk crystal in our DFT code (42 atoms): 19 s on 60 vCPUs (AMD EPYC).", "r²SCAN+rVV10 relaxation of a slab in our DFT code, 3 runs (80 to 290 atoms): 90 to 2,142 s each on 16 vCPUs (AMD EPYC, Intel Xeon).", "r²SCAN+rVV10 single point of a slab in our DFT code (290 atoms): 322 s on 60 vCPUs (Intel Xeon).", "r²SCAN+rVV10 single point of a slab in our DFT code, 2 runs (80 to 210 atoms): 100 to 197 s each on 16 vCPUs (Intel Xeon)."]}